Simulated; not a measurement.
{"formula": "La4Ni3Sn", "space_group": "Pmm2", "property": "orbital make-up of the electronic states", "method": {"name": "r²SCAN, with Löwdin's projections of the states", "program": "our DFT code", "known_error": "In our tests on 61 crystals, our DFT code and VASP agreed within 0.05 eV on a centre and 1 point on a share nine times in ten, but another choice of orbitals often changes a share by 10 to 60% of itself, and typically moves a centre by 0.1 eV, or by 0.3 for an early metal's d and 0.7 for a metal's p."}, "notes": ["Our DFT code projects the states on free atoms' orbitals, made orthogonal by Löwdin's method, and our own script averages over energy, so counts and shares are approximate.", "A shell's centre is the mean energy of the middle 80% of its filled states, over all its element's atoms, and its marks are the means around their 10% and 90% points. Its count includes its share of the bonds, so a formally empty shell has one too.", "Energies are from the Fermi level, and states are counted down to −12 eV, or −17 for La 5d, Sn 5s and Sn 5p. A shell may have gaps between its marks, so its centre is a mean and needn't be a level. Weight in a distant band can pull a mark far out, and the centre too.", "Densities of states are of both spins, and are converged to about 5%, except beside narrow peaks and in dips. Those at the Fermi level are averaged over about 0.1 eV, so beside a steep edge they take in its tail.", "The rest of the states lies in shells that aren't named, such as most elements' outer s, or in no orbital, as between the atoms. Most metals' empty p shells aren't projected on, so their neighbours' counts and shares take in part of that weight.", "The d shell of La is wide enough to take in part of the neighbours' states, so its weight in the filled states and at the Fermi level can be too high.", "The f shell of La is empty in the free atom, so its count is mixed in from other states, and its weight in the filled states and at the Fermi level depends much on the projection.", "These states are calculated without spin–orbit coupling, which would split Sn 5p."], "caution": "The crystal's structure or ground state is in some doubt; see the notes after the results.", "values": {"filled_shells": {"La 5d": {"electrons_per_atom": 2.3, "centre_eV": -1.74, "lower_mark_eV": -4.0, "upper_mark_eV": -0.2}, "La 4f": {"electrons_per_atom": 0.2, "centre_eV": -1.48, "lower_mark_eV": -2.8, "upper_mark_eV": -0.2}, "Ni 3d": {"electrons_per_atom": 8.9, "centre_eV": -1.82, "lower_mark_eV": -2.6, "upper_mark_eV": -0.9}, "Sn 5s": {"electrons_per_atom": 1.3, "centre_eV": -7.51, "lower_mark_eV": -7.9, "upper_mark_eV": -5.6}, "Sn 5p": {"electrons_per_atom": 2.9, "centre_eV": -2.14, "lower_mark_eV": -3.6, "upper_mark_eV": -0.7}}, "states_at_the_fermi_level_per_eV_per_atom": 0.81, "mean_states_per_eV_per_atom_in_ranges_from_the_fermi_level": {"−1.5 to 0 eV": 1.2, "−0.3 to 0 eV": 1.02, "0 to 0.3 eV": 0.81, "0 to 1.5 eV": 0.94}, "shares_at_the_fermi_level_percent": {"La 5d": 55, "Ni 3d": 24, "La 4f": 4, "Sn 5p": 3, "the rest": 14}, "states_at_the_fermi_level_per_eV_per_atom_of_its_element": {"La 5d": 0.9, "La 4f": 0.066, "Ni 3d": 0.52, "Sn 5s": 0.008, "Sn 5p": 0.2}}, "structure": {"cell": {"a": 4.473, "b": 4.549, "c": 9.871}, "sites": [["La", "1a", 0, 0, 0], ["La", "1b", 0, 0.5, 0.3298], ["La", "1c", 0.5, 0, 0.4973], ["La", "1d", 0.5, 0.5, 0.7672], ["Ni", "1a", 0, 0, 0.6855], ["Ni", "1b", 0, 0.5, 0.5989], ["Ni", "1c", 0.5, 0, 0.2298], ["Sn", "1d", 0.5, 0.5, 0.0958]], "relaxed_in": "r²SCAN", "starting_structure": "a guess, made by putting other elements into a known structure and scaling its cell"}, "ground_state": {"method": "r²SCAN", "program": "our DFT code", "energy_above_hull_meV_per_atom": 80, "magnetic_order": "none"}, "notes_on_the_results": {"notes": ["Within 1.5 eV of the Fermi level the density of states, per eV and atom and averaged over about 0.1 eV, is highest (2.55) at the lower end of that range. Within 1.5 eV of the Fermi level it is lowest (0.68) at −0.45 eV.", "The remaining notes are on the crystal's structure and ground state.", "The crystal's relaxation moved far from the starting structure."]}, "run_times": {"this_property": ["Our DFT code, r²SCAN single point with density of states (8 atoms, 256 k-points, 1,575-point k-mesh for the density of states): 72 s on 16 vCPUs (AMD EPYC)."]}}